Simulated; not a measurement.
{"formula": "Ba5Sb3F", "space_group": "I4/mcm", "property": "Seebeck coefficient against doping and temperature", "of": {"carriers": "electrons"}, "method": {"name": "Boltzmann equation at a constant relaxation time, on HSE06's bands with spin–orbit coupling, as our own script fitted them to its levels and r²SCAN's", "program": "The DFT code and BoltzTraP2 26.3.1", "known_error": "In our tests on 16 doped crystals with gaps under 1 eV in r²SCAN, it missed 66 measured coefficients by 20 μV/K in the median, and nine in ten by under 70. Our checks add no k-points between the lines that a note describes, so a value can occasionally be off by several times what they show, above all where many bands cross near an edge, as in a supercell."}, "notes": ["Each mass is that of one parabolic band with as many electrons and the same conductivity or Seebeck coefficient. Those are of the electrons alone, and count the undoped crystal's own among them.", "The values without an axis are for grains of all orientations side by side.", "While one sign of carrier conducts, the coefficient depends on how the relaxation time changes with energy, and not on its length. The second set of values has scattering in proportion to the density of states, which in doped crystals missed measurements by more, nearly always falling short, and sometimes had the wrong sign.", "The highest power factor is sought among the dopings of 10¹⁷ to 10²¹ per cm³ that give the coefficient the carriers' own sign, and leave the Fermi level within 0.5 eV of the gap.", "Doping only moves the Fermi level in the static crystal's bands, which is crude at 10²¹ per cm³. Phonon drag and polarons are left out, and whether the crystal can be so doped or so heated isn't calculated.", "The remaining notes are on the crystal's structure and ground state.", "Without spin–orbit coupling, a narrow gap in r²SCAN+rVV10 of a compound of Sb, Te, Hg or Tl can be too wide as well as too narrow.", "With spin–orbit coupling a gap in r²SCAN+rVV10 is usually too narrow, so it needn't be nearer the real one than the gap without."], "caution": "Some of these results are doubtful; see the notes after them.", "values": {"net_doping_per_cm3": [1e+18, 1e+19, 1e+20, 1e+21], "seebeck_coefficient_microvolt_per_K": {"300 K": [-409, -234, -126, -38], "600 K": [-573, -380, -208, -66], "900 K": [-598, -449, -260, -93]}, "seebeck_coefficient_with_scattering_by_density_of_states_microvolt_per_K": {"300 K": [-312, -127, -21, -16], "600 K": [-436, -243, -84, -20], "900 K": [-454, -324, -145, -30]}, "seebeck_coefficient_by_axis_microvolt_per_K": {"a": {"300 K": [-399, -222, -114, -39], "600 K": [-559, -365, -197, -70], "900 K": [-575, -441, -254, -96]}, "c": {"300 K": [-458, -285, -158, -37], "600 K": [-616, -420, -234, -59], "900 K": [-652, -468, -274, -86]}}, "conductivity_over_relaxation_time_1e18_per_ohm_m_s": {"300 K": [0.075, 0.71, 5.9, 36], "600 K": [0.056, 0.55, 4.9, 32], "900 K": [0.046, 0.43, 4.0, 28]}, "conductivity_over_relaxation_time_by_axis_1e18_per_ohm_m_s": {"a": {"300 K": [0.093, 0.87, 6.5, 34], "600 K": [0.062, 0.61, 5.2, 32], "900 K": [0.049, 0.45, 4.1, 28]}, "c": {"300 K": [0.038, 0.39, 4.7, 40], "600 K": [0.043, 0.43, 4.4, 34], "900 K": [0.04, 0.38, 3.7, 28]}}, "undoped_seebeck_coefficient_microvolt_per_K": {"600 K": -48, "900 K": -49}, "undoped_seebeck_coefficient_with_scattering_by_density_of_states_microvolt_per_K": {"600 K": 99, "900 K": 130}, "undoped_seebeck_coefficient_by_axis_microvolt_per_K": {"a": {"600 K": 72, "900 K": 58}, "c": {"600 K": -661, "900 K": -526}}, "undoped_conductivity_over_relaxation_time_1e18_per_ohm_m_s": {"600 K": 0.00037, "900 K": 0.016}, "undoped_conductivity_over_relaxation_time_by_axis_1e18_per_ohm_m_s": {"a": {"600 K": 0.00046, "900 K": 0.019}, "c": {"600 K": 0.00018, "900 K": 0.0087}}, "undoped_carriers_of_each_sign_per_cm3": {"600 K": 3400000000000000.0, "900 K": 1.9e+17}, "fermi_level_above_the_conduction_band_bottom_eV": {"300 K": [-0.05, 0.02, 0.12, 0.29], "600 K": [-0.19, -0.06, 0.07, 0.28], "900 K": [-0.36, -0.18, 0.01, 0.25]}, "conductivity_mass_in_electron_masses": {"300 K": [0.38, 0.4, 0.48, 0.78], "600 K": [0.51, 0.52, 0.57, 0.87], "900 K": [0.66, 0.66, 0.7, 1.0]}, "seebeck_mass_in_electron_masses": {"300 K": [0.52, 0.59, 1.0, 1.3], "600 K": [0.93, 0.96, 1.1, 1.1], "900 K": [1.1, 1.1, 1.1, 1.1]}, "highest_power_factor_over_relaxation_time_1e10_W_per_m_K2_s": {"300 K": 9.8, "600 K": 25, "900 K": 34}, "doping_at_that_power_factor_per_cm3": {"300 K": 2e+20, "600 K": 3e+20, "900 K": 3e+20}, "seebeck_coefficient_at_that_power_factor_microvolt_per_K": {"300 K": -102, "600 K": -144, "900 K": -168}, "gap_of_these_bands_eV": 0.95}, "structure": {"cell": {"a": 9.401, "c": 15.391}, "sites": [["Ba", "4c", 0, 0, 0], ["Ba", "16l", 0.1532, 0.6532, 0.1426], ["Sb", "4a", 0, 0, 0.25], ["Sb", "8h", 0.3488, 0.8488, 0], ["F", "4b", 0, 0.5, 0.25]], "relaxed_in": "r²SCAN+rVV10", "starting_structure": "a guess, made by putting other elements into another crystal's structure, and relaxing or resizing it with learned potentials"}, "ground_state": {"method": "r²SCAN+rVV10", "program": "dft", "energy_above_hull_meV_per_atom": 0, "magnetic_order": "none"}, "notes_on_the_results": {"notes": ["The bands are r²SCAN's, corrected by a fit to HSE06's own levels at 34 k-points. Near the edges the fit misses a point that is left out of it by about 7 meV, on average.", "The bands have a gap of 0.95 eV, against a gap of 0.75 eV in r²SCAN with spin–orbit coupling.", "Within 0.3 eV of their bottom, the conduction bands have minima at the zone-boundary point k = (0, 0, 1) (one valley) and at a point near k = (0.42, 0.42, 0) (4 valleys, 0.09 eV higher). Here k is in the reciprocal axes of the conventional cell. Valleys with a barrier of under 15 meV between them count as one. Where two bands cross, the interpolation can make the crossing look like a valley.", "The sums count the calculated bands' states within 1.2 eV of the band edges, with BoltzTraP2's limit on the Fermi function's argument (fd._FD_XMAX) set to 60. For the second set, our script finds the mean squared velocity at each energy in bins of 0.005 meV, on up to eight randomly shifted k-meshes.", "BoltzTraP2 interpolated the bands from 1,472 k-points that symmetry leaves distinct, and misses further points near the edges by about 1 meV. The crystal's lattice planes lie up to 8.0 Å apart, so each k-point near a band edge was put on a line of 16 across the zone, at right angles to those planes. As a check, the sums were repeated with lines of half as many, with other random shifts. That changes the given tables of Seebeck coefficients and conductivities by 4% or less, with a coefficient's size taken as at least 86 μV/K and at most 500.", "The undoped crystal's own electrons and holes change the coefficient by 10 μV/K or more up to 10¹⁸ per cm³ at 900 K, and the second set's often at heavier doping and lower temperature too. Those values hang on the gap, and on giving electrons and holes the same relaxation time.", "The undoped values hang on the gap, and the coefficient above all on the assumption that electrons and holes have the same relaxation time. At 600 and 900 K the two sets disagree even in its sign, so the bands alone don't settle it. At 600 K they hold only for a perfect crystal, since a real one's defects can outnumber so few carriers. At 300 K so few carriers cross the gap that they aren't given."]}, "run_times": {"this_property": ["r²SCAN single point, 2 runs (18 atoms): 15 s (16 k-points) and 23 s (75 k-points) on 4 vCPUs (AMD EPYC).", "r²SCAN single point with band energies (18 atoms, 32 k-points, bands at 43 k-points): 17 s on 16 vCPUs (AMD EPYC).", "r²SCAN single point with band energies, 3 runs (18 atoms, 32 k-points): from 22 s (bands at 5 k-points) to 33 s (bands at 13 k-points) on 4 vCPUs (AMD EPYC), summing to 81 s.", "r²SCAN+SOC single point with band energies, 5 runs (18 atoms, 3×3×3 k-mesh): from 23 s (bands at 4 k-points) to 79 s (bands at 56 k-points) on 16 vCPUs (Intel Xeon), summing to 4.5 min.", "Gaussian-process model of a hybrid's correction to the bands, 3 runs: 1 to 2 s each on 4 vCPUs (AMD EPYC), summing to 4 s.", "HSE06+SOC single point with band energies, 5 runs (18 atoms, 2×2×2 k-mesh, bands at 6 k-points, light settings): 2.0 to 3.2 min each on 32 vCPUs (Intel Xeon), summing to 13 min.", "r²SCAN+SOC single point with band energies, 19 runs (18 atoms, 3×3×3 k-mesh): from 3.0 min (bands at 72 k-points) to 18 min (bands at 71 k-points) on 16 vCPUs (Intel Xeon), summing to 1.8 h.", "BoltzTraP2, band interpolation and Boltzmann transport, 2 runs (18 atoms, 16 bands): 9 s (668 irreducible k-points) and 24 s (1,472 irreducible k-points) on 4 vCPUs (AMD EPYC).", "BoltzTraP2, band interpolation and search for valleys (18 atoms, 16 bands, 113 irreducible k-points): 1 s on 4 vCPUs (AMD EPYC).", "Together these used 36 vCPU-hours."]}}